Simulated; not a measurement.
{"property": "migration barrier, by several methods", "host": "GaP", "host_structure": "zinc-blende", "defect": "interstitial Sn", "charge": 2, "unpaired_electrons": 0, "definition": "The highest point of the lowest path that was found on which the guest can travel without end in at least one direction, counted from the defect's lowest form (a form is a relaxed local minimum), at a fixed charge and spin. As for diffusion in equilibrium, the path needn't pass through that form, though a guest that starts there has to get out of it first. The guest may take a host atom's site while that atom stays beside it (within 3.3 Å for the lowest form, unless the path has a lower one, and about 4.7 Å on the way, or 0.3 Å more in the larger cell). It leaves out the energy to form the defect, and any trapping at others. That path is r²SCAN's, for travel in all three dimensions. A rough first look in r²SCAN tried the charges +4, +2 and 0, and set aside +4, for which it had no lowest form that held its carriers. This one was taken as the lowest of the rest over part of the gap. It needn't be the stable one at a given Fermi level.", "in_every_method": "The structures are r²SCAN's, in fixed supercells on the host's r²SCAN lattice, and the other methods' values are at those. A method shares the doubts of those that it builds on. There is no zero-point, thermal or spin–orbit term, and the two functionals have no added dispersion term. The values are for supercells with no spin polarisation, and a state with opposite moments on two parts of the defect can be lower. A charged cell has a uniform background, and no correction, which would nearly cancel in a barrier.", "check_against_measurements": "The measured barriers were of guests and vacancies, mostly in silicon, all under 2.1 eV, and none of a halogen. RPA+ and CCSD(T) came no nearer than r²SCAN. The search can miss a lower form or path, which no later method would mend, and a measured barrier can include trapping or be along a harder direction.", "methods": [{"method": "r²SCAN", "program": "dft", "how": "Plane-wave PAW DFT, on the host's r²SCAN lattice, with the supercell fixed and all atoms free. Forms were relaxed from many starts and joined by climbing-image elastic bands, in r²SCAN at 420 eV, in 64 sites with 2×2×2 k-points. The search then went on from its low forms and hops in 216 sites with one mean-value k-point. In all it took 130 relaxations and 89 bands in r²SCAN. r²SCAN's barrier is from single points on the deciding structures, at 520 eV with 2×2×2 k-points. Those runs were made earlier, and aren't among the times below.", "known_error": "It missed 20 measured barriers in covalent semiconductors by 0.11 eV on average (at worst 0.75 too low).", "barrier_eV": 1.29}, {"method": "HSE06", "program": "dft", "how": "r²SCAN's value, plus the change from r²SCAN to HSE06 in self-consistent single points, in 64 sites at 520 eV with 2×2×2 k-points.", "known_error": "It missed 20 measured barriers in covalent semiconductors by 0.14 eV on average (at worst 0.76 too low).", "barrier_eV": 1.35}, {"method": "RPA+ on r²SCAN's orbitals", "program": "dft", "how": "r²SCAN's value, plus the change from r²SCAN to exact exchange with random-phase correlation and a local short-range correction, evaluated once on r²SCAN's orbitals. That is for the whole cell of 64 sites at 500 eV, without the cores' correlation, at the one k-point (½, ½, 0).", "known_error": "It missed 19 measured barriers in covalent semiconductors by 0.11 eV on average (at worst 0.78 too low). Another k-point moved its change by up to 0.24 eV in a test with a small gap, and by 0.03 or less in four others.", "barrier_eV": 1.24, "each_run_with_its_scf": ["36.7 minutes on 32 vCPUs, with 18 GiB", "19.5 minutes on 32 vCPUs, with 19 GiB"]}, {"method": "RPA+ on HSE06's orbitals", "program": "dft", "how": "HSE06's value, plus the change from HSE06 to exact exchange with random-phase correlation and a local short-range correction, evaluated once on HSE06's orbitals. That is for the whole cell of 64 sites at 500 eV, without the cores' correlation, at the one k-point (½, ½, 0).", "known_error": "It missed 20 measured barriers in covalent semiconductors by 0.11 eV on average (at worst 0.77 too low). Other k-points moved its change by up to 0.05 eV in five hops in Si and Ge.", "barrier_eV": 1.26, "each_run_with_its_scf": ["51.8 minutes on 32 vCPUs, with 24 GiB", "39.5 minutes on 32 vCPUs, with 24 GiB"]}, {"method": "CCSD(T) embedded in RPA+", "program": "dft", "how": "The value in RPA+ on HSE06's orbitals, plus the change when coupled cluster with singles, doubles and perturbative triples replaces it for a region around the defect, in the same cell and at the same k-point. It keeps about 8 to 11 virtual natural orbitals for each occupied one, with an MP2 correction for more. The rest of the crystal stays in RPA+.", "known_error": "It missed 20 measured barriers in covalent semiconductors by 0.11 eV on average (at worst 0.73 too low). A larger region or more virtual orbitals moved it by up to 0.03 eV in five simple closed-shell hops.", "why_null": "It wasn't run, since a region of whole shells, with all the nearest neighbours of the atoms that change, would have over about 48 occupied orbitals, the limit that was set for these machines' memory.", "barrier_eV": null}], "structures": {"about": "r²SCAN's places in the smaller cell, in Å, of the atoms near the change, at the minimum and then at the saddle, where like atoms are paired by nearness. The saddle needn't lie beside the minimum, so the arrows needn't show a single hop, and an atom's periodic image may be nearer to the guest than the place that is shown.", "unit_cell_ang": [[5.451, 0.0, 0.0], [0.0, 5.451, 0.0], [0.0, 0.0, 5.451]], "supercell_ang": [[0.0, 0.0, 10.902], [10.902, 0.0, 0.0], [0.0, 10.902, 0.0]], "atoms": ["Sn 0.00 0.00 0.00 → -0.48 -0.80 0.79", "Ga -0.11 2.88 -2.68 → -0.85 1.12 -1.14", "Ga 1.37 1.38 -4.15 → 0.14 2.86 -2.87", "P 1.38 4.14 -4.12 → 1.45 4.17 -4.18", "P -1.42 4.18 -1.32 → -1.33 4.09 -1.41", "P 1.45 1.45 -1.42 → 1.45 1.42 -1.44", "P -1.39 1.37 -4.12 → -1.33 1.39 -4.10", "P 1.45 -1.44 1.42 → 1.68 -1.58 1.57", "P -1.44 1.45 1.42 → -1.51 1.50 1.43", "P -1.43 -1.43 -1.46 → -1.51 -1.44 -1.51", "Ga 2.86 2.86 -5.60 → 2.76 2.73 -5.50", "Ga -0.11 -0.11 -5.59 → 0.01 0.00 -5.47", "Ga 2.87 -0.11 -2.68 → 2.74 -0.01 -2.78", "P 1.37 1.37 -6.87 → 1.37 1.37 -6.83", "P 4.14 1.38 -4.12 → 4.08 1.37 -4.11", "P 1.37 -1.39 -4.12 → 1.37 -1.36 -4.12", "Ga -2.77 2.76 -0.03 → -2.84 2.83 -0.05", "Ga -2.76 0.02 -2.77 → -2.84 0.04 -2.85", "Ga -0.01 -2.78 2.71 → 0.07 -2.86 2.84", "Ga -2.78 0.00 2.71 → -2.83 0.02 2.78", "Ga -2.75 -2.75 -0.01 → -2.83 -2.80 -0.03"]}, "run_times": ["r²SCAN single point, in the DFT code, 2 runs (65 atoms): 18 to 20 s each on 16 vCPUs (AMD EPYC).", "HSE06 single point, in the DFT code, 2 runs (65 atoms): 108 to 114 s each on 16 vCPUs (AMD EPYC).", "RPA+ single point on r²SCAN's orbitals, in the DFT code, 2 runs (65 atoms): 1,172 to 2,203 s each on 32 vCPUs (Intel Xeon).", "RPA+ single point on HSE06's orbitals, in the DFT code, 2 runs (65 atoms): 2,370 to 3,111 s each on 32 vCPUs (Intel Xeon)."]}